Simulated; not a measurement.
{"capacitor": "A film of wurtzite AlN (0001), 8 cation planes thick, at the polar bulk's lattice, between Al(111) electrodes, polarised upwards, with one N vacancy in the layer of cation plane 7", "model": "It's a periodic stack at 0 K, which starts as one domain with abrupt, coherent interfaces, though the search may move their outermost anions. One slab of the electrode joins the film's top to the next image's bottom, which shorts the capacitor. The cell's area is 58.3 Å², each plane has 7 of the film's cations, and the electrodes are strained onto it. Unless a change is named, the film starts stoichiometric, in whole bilayers. Polarisation is counted from the flat, layered form's, so it points to the metal-polar face.", "method": "Plane-wave PAW DFT in VASP 6.6.1 at 520 eV, with 4 irreducible k-points, Gaussian smearing of 0.15 eV and no spin. For each face the learned potential PET-MAD proposed structures, from a basin-hopping search of the registry and the outermost atoms' places, at one orientation of the electrode. Where it found several low ones, they were ranked by three DFT steps each, in a film of 6 cation planes whose middle was held as in the bulk. The whole stack's atoms and its third cell vector were then relaxed in r²SCAN+rVV10, with PET-MAD proposing the steps. Every other method is a single point on that structure. In that relaxed stack PET-MAD tried 7 anions to take. After three DFT steps its best starts had 0.00 eV and 0.01 eV (from the unrelaxed site) over the one that was relaxed in r²SCAN+rVV10, as a neutral cell. The defect repeats every 58 Å² (1.7×10¹⁴ cm⁻²), with its nearest image 8.2 Å away. A defect can trade electrons with the electrodes, and a charged one is then a sheet of charge, which can cost more than a dilute one would. The N goes to N₂ at 0 K, with no zero-point energy or correction of the molecule's binding. Where atoms took each other's sites, the defect is given where it ended. The emptied site is carried with the cation planes beside it. The bands' shifts are those of the electrostatic potential at the cations. A barrier is the distance from the Fermi level to the film's band edge, extrapolated to its outermost cations along the straight line of the electrostatic potential at its middle's atoms, whose slope is the field. In a polar (001) fluorite that line is fitted with a tail from each face, which falls to 31% a plane, so its field is the one that the middle would have without the faces' distortions. r²SCAN+rVV10's edges are those of a crystal that repeats the film's middle, on a Γ-centred mesh and without spin–orbit coupling. A layer's offset is null where it lacks a fifth or more of the bulk's anions.", "known_errors": "These energies have no measured values to be checked against. Faces of nearly the same energy can have very different barriers, and the search can miss a lower one. Between HfO₂, Hf₀.₅Zr₀.₅O₂ and ZrO₂ on one electrode, beyond the usual shift between those films, 30% of the barriers differed by over 0.25 eV (14% of their mean), and the worst by 2.5 eV, which can reverse the change on switching. So such a difference may come from the face that was found, and not from the film or electrode.", "numerical_checks": "The relaxation took 7 DFT points, and left a largest force of 0.029 eV/Å. A single point with spin ended with no moment over 0.05 µB.", "doubts": ["Some of these results are doubtful; see the notes after them."], "the_film's_bulk": {"lattice": "stress-free", "atoms_in_its_cell": 4, "that_cell's_r²SCAN+rVV10_edges_A": [3.101, 3.101, 4.968], "angles_deg": [90.0, 90.0, 120.0], "gaps_eV": {"r²SCAN+rVV10": 4.93, "PBEsol": 4.22, "LDA": 4.32, "RPBE": 4.34, "TASK": 6.01, "HSE06": 5.67}, "the_polar_phase's_r²SCAN+rVV10_polarisation_across_the_film_uC_per_cm2": 135.2, "its_PBEsol_optical_permittivity": 4.7}, "the_electrodes": {"crystal": "fcc Al", "face": "Al(111)", "r²SCAN+rVV10_bulk_a_b_c_A": [3.984, 3.984, 3.984], "principal_strains_to_fit_the_film_percent": [-2.9, -2.9], "atomic_planes": 5, "atoms_in_its_first_plane": {"Al": 9}}, "energy_to_make_it_eV": {"r²SCAN+rVV10": 5.61, "PBEsol": 4.91, "LDA": 5.41, "RPBE": 4.39, "the_methods_agree_in_sign": "yes", "PBEsol_on_a_finer_k-mesh": 4.88}, "without_the_defect": {"outcome": "It stays polar, with 100% of the bulk's polarisation across its middle.", "r²SCAN+rVV10_barriers_at_the_bottom_and_top_eV": {"for_electrons": [2.25, 2.35], "for_holes": [2.68, 2.58]}, "r²SCAN+rVV10_upward_field_MV_per_cm": 0.5}, "r²SCAN+rVV10_surroundings": {"the_emptied_site": {"height_above_the_bottom_cation_plane_A": 14.33, "its_nearest_atoms_before_A": "Al 1.88; Al 1.88; Al 1.88; Al 1.89", "and_after_A": "Al 1.93; Al 1.93; Al 1.93; Al 1.96"}, "electrons_that_the_electrode's_own_atoms_gain_at_the_bottom_and_top_by_Bader": [0.11, -0.25], "cation_planes_from_the_bottom": {"height_A": [0.0, 2.48, 4.96, 7.44, 9.92, 12.4, 14.92, 17.46], "cations'_offset_above_their_layer's_anions_A": [0.57, 0.57, 0.58, 0.58, 0.57, 0.58, 0.63, 0.68], "that_offset_in_the_bulk_A": [0.59, 0.59, 0.59, 0.59, 0.59, 0.59, 0.59, 0.59], "states_at_the_Fermi_level_per_eV_and_cation": [0.0036, 0.00033, 3.4e-05, 1.2e-05, 0.0001, 0.00061, 0.0055, 0.037], "cations'_mean_Bader_charge_e": [2.4, 2.4, 2.4, 2.4, 2.4, 2.31, 2.24, 2.02], "that_offset_without_the_defect_A": [0.58, 0.59, 0.59, 0.59, 0.59, 0.59, 0.59, 0.62], "the_defect's_shift_of_the_bands_against_the_Fermi_level_eV": [-0.13, -0.25, -0.38, -0.5, -0.64, -0.77, -0.82, -0.18]}}, "r²SCAN+rVV10_structure": {"formula": "N55Al101", "cell_A": [[-1.55, 8.056, 0.0], [-7.752, 2.685, 0.0], [-1.229, -0.966, 33.081]], "only_these_atoms_are_printed": "those within 4.5 Å of the defect", "the_emptied_site_x_y_z_A": [-7.78, 6.33, 14.33], "atoms_x_y_z_A": "N -0.03 0.06 11.81; N -3.13 5.44 11.81; N -4.68 8.12 11.81; N -6.23 5.44 11.83; N -7.78 8.12 11.83; N -1.57 2.75 11.83; Al -7.78 6.33 12.37; Al -6.23 3.64 12.40; Al -1.57 0.95 12.40; Al -3.13 3.65 12.40; Al -4.67 6.34 12.40; Al -6.22 9.02 12.40; Al -1.58 6.33 12.41; N -6.24 3.65 14.29; N -1.57 0.96 14.29; N -3.13 3.66 14.29; N -4.68 6.34 14.29; N -6.23 9.01 14.29; N -1.58 6.33 14.30; Al -6.18 5.41 14.91; Al -7.78 8.17 14.92; Al -1.62 2.73 14.92; Al -4.68 8.12 14.92; Al -0.03 0.07 14.93; Al -3.13 5.44 14.93; N -6.24 5.45 16.76; N -1.57 2.77 16.76; N -7.77 8.11 16.77; N -4.67 8.14 16.79; N -0.03 0.06 16.80; N -3.14 5.44 16.81; Al -6.22 9.02 17.44; Al -3.14 3.65 17.45; Al -6.24 3.65 17.46; Al -7.78 6.32 17.47; Al -1.56 0.98 17.47; Al -4.70 6.35 17.47; Al -1.57 6.31 17.48"}, "notes_on_the_results": {"doubts": ["In this stack, the bottom electrode's planes 1 and 2, counted from the film, rearranged, with atoms up to 1.2 Å (rms) from its crystal's sites.", "In the capacitor that it's compared with, the bottom electrode's planes 1 and 2, counted from the film, rearranged, with atoms up to 1.2 Å (rms) from its crystal's sites."]}, "run_times": ["r²SCAN+rVV10 relaxation of the film's bulk crystal in VASP (4 atoms): 126 s on 32 vCPUs (AMD EPYC).", "r²SCAN+rVV10, PBEsol, LDA, RPBE, TASK band edges of the film's bulk crystal in VASP (4 atoms): 22 s on 32 vCPUs (AMD EPYC).", "HSE06 band edges of the film's bulk crystal in VASP (4 atoms): 49 s on 32 vCPUs (AMD EPYC).", "r²SCAN+rVV10 Berry phases and PBEsol optical permittivity of the film's bulk crystal in VASP (4 atoms): 206 s on 32 vCPUs (Intel Xeon).", "r²SCAN+rVV10 relaxation of an electrode's bulk crystal in VASP (4 atoms): 194 s on 16 vCPUs (AMD EPYC).", "r²SCAN+rVV10 relaxation and single points of a molecule in VASP (2 atoms): 178 s on 16 vCPUs (AMD EPYC).", "search for an interface's structure with the learned potential PET-MAD, 2 runs (101 atoms): 590 to 599 s each on 32 vCPUs (AMD EPYC).", "first relaxation of a capacitor with the learned potential PET-MAD, 4 runs (129 to 157 atoms): 15 to 18 s each on 8 vCPUs (AMD EPYC).", "r²SCAN+rVV10 relaxation of a capacitor in VASP, with steps from PET-MAD, 7 runs (129 to 157 atoms): 1,293 to 2,738 s each on 32 vCPUs (AMD EPYC).", "search for a defect's site with the learned potential PET-MAD (157 atoms): 64 s on 32 vCPUs (AMD EPYC).", "r²SCAN+rVV10 single point of a capacitor in VASP, with Bader charges by critic2, 2 runs (156 to 157 atoms): 447 to 1,273 s each on 32 vCPUs (AMD EPYC).", "PBEsol, LDA, RPBE single points of a capacitor in VASP, 2 runs (156 to 157 atoms): 502 to 715 s each on 32 vCPUs (AMD EPYC, Intel Xeon).", "PBEsol single point of a capacitor in VASP, 2 runs (156 to 157 atoms): 399 to 482 s each on 32 vCPUs (AMD EPYC).", "r²SCAN+rVV10 single point of a capacitor with spin in VASP, 2 runs (156 to 157 atoms): 1,164 to 1,172 s each on 32 vCPUs (AMD EPYC, Intel Xeon).", "TASK single point of a capacitor in VASP (157 atoms): 613 s on 32 vCPUs (AMD EPYC).", "r²SCAN+rVV10 band edges and Berry phase of a crystal that repeats the film's middle in VASP (4 atoms): 48 s on 32 vCPUs (AMD EPYC)."]}